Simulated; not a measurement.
{"series": "Pairs of B on a site of C with a defect on a site of C in 4H-SiC, at the charge +1", "what_changes": "the partner", "about": "These values are gathered from the members' own records, and the series may have further members that aren't given here. A pair of members is compared in the methods that have both. The methods disagree on it if two put it in opposite orders, each by more than any stated margin, and it's otherwise too close to tell if one is within that margin. Signs are counted likewise. A percentage is null where the mean size is within the margin. Agreement between methods doesn't show that they're right.", "quantities": [{"quantity": "the relaxation volume with the Fermi level tied to the conduction band's edge, in Å³", "methods_and_checks": ["Plane-wave PAW DFT, from supercells' stresses, with each method on its own lattice. Against measurements, and as a share of their mean size, HSE06 missed the volumes of 12 dopants in Si, Ge, GaAs and diamond by 20% on average, the pressure shifts of 16 levels in Si, Ge, GaAs and InP by 19%, and the traceless dipoles of 6 defects in Si and diamond by 26%, with every clear sign right. Most of those levels' shifts are largely the band's own. No other host was checked, and so no oxide or nitride."], "members": [{"member": "B on a site of C", "HSE06": 8.9, "DD-r²SCAN": 9.2, "r²SCAN": 9.3}, {"member": "Cl on a site of C", "HSE06": 16.2, "DD-r²SCAN": 16.3, "r²SCAN": 16.5}, {"member": "N on a site of C", "HSE06": 2.3, "DD-r²SCAN": 2.4, "r²SCAN": 2.5}, {"member": "O on a site of C", "HSE06": 4.1, "DD-r²SCAN": 4.2, "r²SCAN": 4.3}, {"member": "P on a site of C", "HSE06": 16.2, "DD-r²SCAN": 16.4, "r²SCAN": 16.5}, {"member": "S on a site of C", "HSE06": 14.6, "DD-r²SCAN": 14.8, "r²SCAN": 14.9}, {"member": "Si on a site of C", "HSE06": 17.2, "DD-r²SCAN": 17.7, "r²SCAN": 18.2}, {"member": "a vacancy of C", "HSE06": 4.5, "DD-r²SCAN": 4.8, "r²SCAN": 4.9}], "agreement": {"margin": 0.7, "all methods": {"on_each_member's_sign": {"agree": 8, "disagree": 0}, "on_each_pair's_order": {"agree": 26, "disagree": 0, "too_close_to_tell": 2}}, "DD-r²SCAN against HSE06": {"on_each_member's_sign": {"agree": 8, "disagree": 0}, "on_each_pair's_order": {"agree": 26, "disagree": 0, "too_close_to_tell": 2}, "mean_difference": 0.225, "mean_absolute_difference_as_percent_of_the_mean_size": 2.1, "mean_absolute_difference_in_changes_between_members_as_percent_of_their_mean_size": 2.1}, "r²SCAN against HSE06": {"on_each_member's_sign": {"agree": 8, "disagree": 0}, "on_each_pair's_order": {"agree": 26, "disagree": 0, "too_close_to_tell": 2}, "mean_difference": 0.388, "mean_absolute_difference_as_percent_of_the_mean_size": 3.7, "mean_absolute_difference_in_changes_between_members_as_percent_of_their_mean_size": 3.4}}}]}